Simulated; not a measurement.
{"material": "amorphous Ge₂₂S₇₈", "family": "chalcogenide glasses", "design": {"Ge": 22, "As": 0, "Sb": 0, "Si": 0, "Ga": 0, "chalcogens": {"S": 100}}, "nominal_atomic_percent": {"Ge": 22, "S": 78.0}, "method": "One small cell of this glass, which a learned potential quenched from the melt. r²SCAN-D3 in the DFT code relaxed the atoms without spin, in a cell whose volume the potential had set, and HSE06 was run on the result. A gap lies between a cell's highest filled and lowest empty levels at Γ. The gap without tail states leaves about four orbitals per hundred atoms out of each band. The formation energy is from the elements' crystals, with no correction. The quench is many orders of magnitude faster than any real melt's, and the glass has no hydrogen or pores, so a deposited film may be denser or lighter. This composition may crystallise or unmix when it is really melted. In tests r²SCAN-D3 lowered the potential's resting cells by 20 to 75 meV/atom, so the potential's structures are approximate.", "check_against_measurements": "None of these values has been checked against measurements.", "atoms_in_the_cell": {"Ge": 18, "S": 63}, "shows_crystalline_order": false, "formation_energy_ev_per_atom": -0.171, "r2scan_gap_ev": 2.145, "r2scan_gap_without_tail_states_ev": 2.562, "hse06_gap_ev": 2.864, "hse06_gap_without_tail_states_ev": 3.339, "relaxation": {"converged": true, "steps": 23, "energy_change_ev": -2.035, "largest_force_left_ev_per_angstrom": 0.042}, "structure_from_the_learned_potential": {"cubic_cell_side_angstrom": 13.452, "positions_angstrom": {"Ge": [[4.683, 9.205, 2.89], [10.969, 0.79, 1.584], [7.599, 12.661, 5.289], [6.931, 1.697, 7.426], [13.387, 5.671, 4.041], [3.652, 13.32, 12.624], [5.53, 2.898, 12.981], [1.866, 7.367, 2.528], [10.688, 10.869, 11.692], [12.675, 12.955, 3.599], [4.768, 5.046, 10.534], [4.541, 11.118, 10.616], [9.004, 3.527, 0.013], [8.94, 12.441, 8.937], [3.065, 9.903, 0.019], [0.716, 11.285, 5.548], [10.122, 6.687, 0.147], [13.433, 5.68, 7.527]], "S": [[7.271, 3.808, 8.116], [12.619, 11.751, 10.975], [5.575, 12.329, 12.177], [9.416, 11.431, 5.768], [2.214, 3.692, 8.974], [2.399, 11.993, 0.466], [13.088, 0.059, 1.488], [0.647, 4.442, 5.782], [7.001, 12.473, 3.131], [0.974, 7.7, 7.717], [5.618, 2.982, 10.742], [8.726, 11.59, 10.973], [9.528, 12.925, 0.477], [1.37, 8.64, 0.761], [6.2, 7.124, 8.398], [10.852, 0.097, 8.551], [11.816, 5.504, 12.658], [2.614, 0.4, 10.687], [5.807, 11.988, 6.467], [3.623, 5.543, 12.407], [11.202, 5.264, 3.647], [12.687, 10.758, 3.951], [6.219, 10.134, 9.518], [8.537, 4.562, 6.685], [10.92, 1.11, 10.351], [10.94, 8.718, 11.124], [10.462, 7.167, 3.43], [0.762, 0.036, 5.123], [10.542, 11.114, 0.48], [13.414, 10.832, 7.61], [8.458, 5.462, 0.99], [2.705, 10.221, 5.391], [3.94, 7.171, 3.332], [3.223, 10.823, 3.483], [12.773, 8.904, 7.335], [6.661, 9.296, 3.977], [10.434, 4.247, 7.374], [0.388, 4.513, 9.419], [10.984, 4.772, 10.935], [0.47, 7.825, 4.222], [11.19, 7.957, 1.684], [7.687, 10.573, 2.767], [3.844, 1.71, 0.411], [1.137, 5.264, 2.195], [11.247, 6.151, 7.421], [3.542, 5.23, 8.667], [6.348, 6.646, 10.401], [4.732, 1.685, 6.888], [4.558, 0.009, 5.724], [10.681, 0.495, 3.788], [5.118, 5.0, 0.277], [8.203, 1.313, 5.65], [3.406, 12.54, 9.288], [5.096, 9.349, 0.72], [9.092, 4.045, 11.26], [3.11, 9.534, 11.271], [5.153, 8.866, 8.293], [9.216, 7.973, 11.981], [12.387, 0.262, 11.517], [10.981, 2.896, 0.88], [7.432, 1.958, 0.295], [7.187, 0.364, 9.186], [8.838, 10.648, 7.567]]}}, "structure_relaxed_by_dft": {"cubic_cell_side_angstrom": 13.452, "positions_angstrom": {"Ge": [[4.904, 8.857, 3.026], [10.895, 1.09, 1.852], [7.743, 12.438, 5.104], [6.936, 1.855, 6.847], [13.276, 5.907, 4.186], [3.539, 13.093, 12.842], [5.055, 2.85, 13.292], [1.957, 7.171, 2.615], [10.586, 11.346, 11.755], [13.002, 13.069, 3.332], [4.59, 4.718, 10.6], [4.811, 11.007, 10.806], [8.599, 3.571, 0.462], [9.181, 12.868, 8.802], [3.227, 9.718, 0.16], [0.906, 11.203, 5.147], [9.977, 6.814, 13.26], [13.222, 5.784, 7.673]], "S": [[7.131, 4.098, 6.989], [12.577, 12.143, 11.003], [5.566, 12.275, 12.489], [9.622, 11.442, 5.853], [2.182, 3.533, 8.72], [2.337, 11.703, 0.678], [13.058, 0.693, 1.373], [0.438, 4.619, 5.899], [7.305, 11.876, 2.975], [0.448, 7.867, 8.079], [5.401, 2.672, 11.112], [8.837, 12.465, 10.965], [9.415, 13.438, 0.609], [1.669, 8.188, 0.655], [6.598, 6.965, 9.02], [11.263, 0.159, 8.238], [11.275, 5.491, 11.996], [2.478, 13.234, 10.835], [5.998, 11.87, 6.415], [2.97, 5.086, 12.103], [11.05, 5.899, 3.926], [13.163, 10.841, 3.293], [6.547, 10.146, 9.717], [8.894, 4.393, 5.959], [11.562, 1.605, 9.566], [10.683, 9.183, 11.14], [10.648, 7.735, 3.104], [1.118, 13.426, 4.881], [10.234, 11.545, 0.531], [13.238, 10.889, 7.103], [8.221, 5.761, 0.708], [2.872, 10.188, 5.475], [4.001, 6.881, 3.427], [3.732, 10.665, 3.655], [12.433, 9.036, 7.087], [6.882, 8.734, 4.067], [10.433, 4.032, 7.232], [0.684, 4.714, 9.456], [9.713, 4.64, 10.95], [0.628, 7.957, 4.235], [11.44, 7.836, 1.22], [8.029, 9.963, 2.865], [3.503, 1.464, 0.66], [0.998, 5.165, 2.422], [11.009, 5.888, 7.999], [3.861, 4.721, 8.479], [6.21, 6.255, 10.912], [4.726, 1.438, 6.776], [4.751, 13.247, 5.522], [10.991, 0.344, 3.95], [4.328, 4.951, 0.206], [7.975, 1.216, 5.012], [3.885, 12.548, 9.488], [5.288, 9.277, 0.889], [9.288, 2.871, 11.896], [3.351, 9.433, 11.403], [5.548, 8.669, 8.641], [8.971, 8.338, 11.937], [12.409, 0.64, 11.392], [10.197, 3.193, 1.989], [6.792, 2.475, 1.202], [7.652, 1.045, 8.815], [8.919, 10.914, 7.716]]}}, "run_times": ["a learned potential's quench at 0.5 K/ps in LAMMPS, 4 melts to a run, 4 runs (400 atoms): 5,302 to 5,501 s each on 4 vCPUs (AMD EPYC).", "a learned potential's quench of 6 small cells in LAMMPS (81 atoms): 240 s on 4 vCPUs (AMD EPYC).", "r²SCAN-D3 relaxation, 6 runs (79 to 81 atoms): 55 to 340 s each on 16 vCPUs (AMD EPYC, Intel Xeon).", "r²SCAN-D3 single point, 6 runs (79 to 81 atoms): 6 to 8 s each on 16 vCPUs (AMD EPYC).", "HSE06 single point, 6 runs (79 to 81 atoms): 17 to 58 s each on 16 vCPUs (AMD EPYC, Intel Xeon)."]}